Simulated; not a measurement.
{"material": "P6₃/mmc Hf(10-10) on F-43m BN(110)", "family": "metals on semiconductors and insulators", "design": {"substrate": "BN F-43m", "film": "Hf", "fit": 1}, "method": "One abrupt interface between two stoichiometric slabs in vacuum, at 0 K, with the film strained to the substrate. Indices are on the axes of each space group's standard setting. Each crystal was relaxed beforehand in r²SCAN+rVV10 in VASP. The learned potential PET-MAD ranked its faces and endings, and with D3 chose the arrangement, and but for magnetic metals and some other magnets set the film's thinning and inner displacements and each slab's far face, which DFT holds as they are. r²SCAN+rVV10 in our DFT code (PAW, 480 eV, dipole correction) relaxed up to 6 Å on each side of the interface, and the same atoms of each slab alone, for up to three pairs of endings. The values are those of the pair with the highest work of separation less the cost of its two cuts, which is the potential's less what the bare slabs gain in DFT. Band edges are those of the unstrained bulk crystals in HSE06, plus any spin–orbit shift from r²SCAN in VASP, lined up by the atoms' potentials in each slab's middle, and followed to the interface along any field there.", "check_against_measurements": {"summary": "The barriers were compared with published measurements on 249 pairs, whatever face was measured and with a pair's two barriers related by its measured gap, and were 0.45 eV off for electrons and 0.53 for holes (root mean square), with the largest misses on wide gaps. Their differences between two substrates under one metal beat predicting none, though for electrons only narrowly without the gaps of over 5 eV, but those between two metals on one substrate didn't: they were 0.44 eV off against 0.38, though 70% of those measured at 0.2 eV or more had the right sign. The works were compared with those of 62 pairs, mostly from liquid drops on ceramics or glass and then raised by 28% (the median by which the solid metals' calculated surface energies exceed their liquids' measured surface tensions), and were 0.76 J/m² too high on average, most of all on nitrides, SiC and diamond, and their differences were worse than predicting none (1.04 against 0.54 J/m²). The dipole is unchecked. Where two metals' barriers were calculated to differ by 0.65 eV or more, the measured difference was typically a third of that, so a ranking of metals is the calculation's, and may not hold in real contacts. The 25 electron barriers that were calculated at 0.6 eV or less, with 1.5 eV or more for holes, were 0.5 eV too low on average. About a fifth of the library was added after this comparison: most of its magnets, ordered alloys and semimetals, every crystal of over 24 atoms, and those with Pr, Nd or a noble gas. Eleven electron barriers with those metals, seven of them Cr's, were then 0.77 eV off, or 0.43 without Cr on BN, which was 2.2 eV too low. Three more were stopped unfinished.", "properties": {"electron barrier": {"bar": "missed, with an error in a change of substrate of 0.63 eV, against a bar of 0.40 and 1.31 for predicting no change", "least_change_taken_as_resolved": "0.65 eV"}, "hole barrier": {"bar": "missed, with an error in a change of substrate of 0.80 eV, against a bar of 0.40 and 1.71 for predicting no change", "least_change_taken_as_resolved": "0.8 eV"}}, "failed": {"a barrier's change between two metals on one substrate": "an error of 0.44 eV, against a bar of 0.40 and 0.38 for predicting no change", "work of separation": "an error in a change of 1.04 J/m², against a bar of 0.45 and 0.54 for predicting no change"}}, "known_limit": "Against measurements of liquid metals on crystals with a gap, this method's works of separation did worse than predicting no change. They are those of ideal, clean faces, and can be many times the measured ones, above all on diamond, SiC and nitrides. Our DFT code often warns that a k-mesh, which is shifted off Γ, lacks the crystal's symmetry. For 107 bulk crystals with that warning, the HSE06 gaps were within 0.1 eV of VASP's. Its effect on the slabs is untested.", "warnings": ["Nothing tests how far the two crystals would react in time, or whether this interface could be grown. Other faces, endings or oxygen contents can give very different values."], "substrate": {"formula": "BN", "space_group": "F-43m", "lattice_lengths_A": [3.611, 3.611, 3.611], "face": "(110)", "cells_in_the_ending": 1, "outer_planes_before_relaxing": "BN, BN at 1.3 Å, BN at 2.6 Å", "on_the_relaxed_bare_face": "each element's outermost atom lies at a depth of 0.0 Å for N and 0.2 Å for B", "hse06_gap_eV": 5.79, "r2scan_rvv10_gap_without_spin_orbit_coupling_eV": 4.96, "spin_orbit_coupling_included": false, "bare_ionisation_energy_eV": 7.94, "bare_electron_affinity_eV": 2.15}, "film": {"formula": "Hf", "space_group": "P6_3/mmc", "lattice_lengths_A": [3.183, 3.183, 5.022], "face": "(10-10)", "cells_in_the_ending": 1, "outer_planes_before_relaxing": "Hf, Hf at 0.9 Å, Hf at 2.8 Å", "note": "The lattice lengths are the unstrained crystal's, and the bare levels the strained film's.", "bare_work_function_eV": 4.03}, "fit": "5 cells of Hf(10-10) on 9 of BN(110), with [2-42-3] along [3-3-2], in 83.0 Å² and 248 atoms; the film is strained by +4.4% and −0.6% in the plane and −1.0% along its normal", "values": {"electron_barrier_eV": 2.98, "hole_barrier_eV": 2.81, "work_of_separation_J_per_m2": 2.62, "shortest_distance_across_A": 2.1, "interface_dipole_eV": -1.1}, "standard_errors": {}, "definitions": {"electron_barrier_eV": "The substrate's conduction edge less the Fermi level.", "hole_barrier_eV": "The Fermi level less the substrate's valence edge.", "work_of_separation_J_per_m2": "The energy to part the interface into two relaxed slabs, with the film still strained.", "shortest_distance_across_A": "The shortest distance between an atom of the substrate and one of the film.", "interface_dipole_eV": "How far joining raises the film's levels against the substrate's, from where a common vacuum level puts them."}, "search": ["the learned potential PET-MAD, with D3's dispersion, relaxed 32 placings, and has a work of separation of 2.60 J/m² for this one", "BN ends, before relaxing and in one cell of its face, in BN, BN at 1.3 Å, BN at 2.6 Å", "Hf ends, before relaxing and in one cell of its face, in Hf, Hf at 0.9 Å, Hf at 2.8 Å"], "other_endings": [], "bonding": "shortest distance across 2.10 Å (Hf–N, the film's atom first); contacts within 1.17 times their covalent radii and 0.7 Å of both atoms' shortest: Hf–N 19.3 per nm² at 2.10–2.86 Å, Hf–B 20.5 per nm² at 2.20–2.83 Å", "structure": {"cell_A": [[7.659, 3.611, 0.0], [-7.659, 7.221, 0.0], [0.0, 0.0, 40.32]], "symbols": "B N B N B N B N B N B N B N B N B N B N B N B N B N B N B N B N B N B N B N B N B N B N B N B N B N B N B N B N B N B N B N B N B N B N B N B N B N B N B N B N B N B N B N B N B N B N B N B N B N B N B N B N B N B N B N B N B N B N B N B N B N B N B N B N B N B N B N B N B N B N B N B N B N B N B N B N B N B N B N B N B N B N B N B N B N B N B N B N B N B N B N B N B N B N B N B N B N B N B N Hf Hf Hf Hf Hf Hf Hf Hf Hf Hf Hf Hf Hf Hf Hf Hf Hf Hf Hf Hf Hf Hf Hf Hf Hf Hf Hf Hf Hf Hf Hf Hf Hf Hf Hf Hf Hf Hf Hf Hf Hf Hf Hf Hf Hf Hf Hf Hf Hf Hf", "substrate_atoms": 198, "positions_from_the_learned_potential_A": [[2.55, 3.42, 7.45], [3.83, 2.76, 7.23], [-3.83, 9.02, 8.46], [-5.11, 8.14, 8.47], [-5.11, 7.22, 9.8], [3.83, 2.71, 9.78], [3.83, 1.81, 11.05], [-5.11, 8.12, 11.05], [2.55, 3.61, 12.33], [3.83, 2.71, 12.33], [3.83, 1.81, 13.6], [-5.11, 8.12, 13.6], [-5.11, 7.22, 14.88], [3.83, 2.71, 14.88], [-3.83, 9.03, 16.16], [-5.11, 8.12, 16.16], [-5.11, 7.22, 17.43], [3.83, 2.7, 17.44], [-3.84, 9.0, 18.7], [-5.11, 8.14, 18.74], [-5.14, 7.2, 19.99], [3.81, 2.78, 20.07], [-2.55, 7.03, 7.45], [-1.28, 6.38, 7.23], [-1.28, 5.41, 8.46], [-2.55, 4.53, 8.47], [-2.55, 3.61, 9.8], [-1.28, 6.32, 9.78], [-1.28, 5.42, 11.05], [-2.55, 4.51, 11.05], [-2.55, 7.22, 12.33], [-1.28, 6.32, 12.33], [-1.28, 5.42, 13.6], [-2.55, 4.51, 13.6], [-2.55, 3.61, 14.88], [-1.28, 6.32, 14.88], [-1.28, 5.42, 16.16], [-2.55, 4.51, 16.16], [-2.56, 3.62, 17.42], [-1.28, 6.33, 17.43], [-1.27, 5.41, 18.7], [-2.56, 4.54, 18.73], [-2.53, 3.54, 19.95], [-1.24, 6.31, 19.97], [5.11, 3.42, 7.45], [-1.28, 9.99, 7.23], [-1.28, 9.02, 8.46], [-2.55, 8.14, 8.47], [-2.55, 7.22, 9.8], [-1.28, 9.93, 9.78], [-1.28, 9.03, 11.05], [-2.55, 8.12, 11.05], [5.11, 3.61, 12.33], [-1.28, 9.93, 12.33], [-1.28, 9.03, 13.6], [-2.55, 8.12, 13.6], [-2.55, 7.22, 14.88], [-1.28, 9.93, 14.88], [-1.28, 9.03, 16.16], [-2.55, 8.12, 16.16], [-2.55, 7.22, 17.42], [-1.28, 9.93, 17.43], [-1.29, 9.01, 18.7], [-2.56, 8.13, 18.73], [-2.49, 7.15, 19.96], [-1.33, 9.94, 19.98], [-0.0, 3.42, 7.45], [1.28, 2.76, 7.23], [1.28, 1.8, 8.46], [-0.0, 0.92, 8.47], [0.0, 10.83, 9.8], [1.28, 2.71, 9.78], [1.28, 1.81, 11.05], [0.0, 0.9, 11.05], [-0.0, 3.61, 12.33], [1.28, 2.71, 12.33], [1.28, 1.81, 13.6], [0.0, 0.9, 13.6], [7.66, 3.61, 14.88], [1.28, 2.71, 14.88], [1.28, 1.81, 16.16], [-0.0, 0.9, 16.16], [-7.65, 7.22, 17.42], [1.28, 2.7, 17.44], [1.27, 1.79, 18.74], [-0.01, 0.91, 18.73], [-0.07, 10.78, 19.95], [1.27, 2.76, 20.01], [-0.0, 7.03, 7.45], [1.28, 6.38, 7.23], [1.28, 5.41, 8.46], [-0.0, 4.53, 8.47], [0.0, 3.61, 9.8], [1.28, 6.32, 9.78], [1.28, 5.42, 11.05], [0.0, 4.51, 11.05], [-0.0, 7.22, 12.33], [1.28, 6.32, 12.33], [1.28, 5.42, 13.6], [-0.0, 4.51, 13.6], [0.0, 3.61, 14.88], [1.28, 6.32, 14.88], [1.28, 5.42, 16.16], [-0.0, 4.51, 16.16], [-0.0, 3.6, 17.39], [1.28, 6.33, 17.4], [1.28, 5.41, 18.62], [0.01, 4.54, 18.65], [0.02, 3.56, 19.78], [1.28, 6.31, 19.8], [-0.0, 10.64, 7.45], [-6.38, 6.38, 7.23], [1.28, 9.02, 8.46], [-0.0, 8.14, 8.47], [0.0, 7.22, 9.8], [-6.38, 6.32, 9.78], [1.28, 9.03, 11.05], [-0.0, 8.12, 11.05], [7.66, 3.61, 12.33], [-6.38, 6.32, 12.33], [1.28, 9.03, 13.6], [-0.0, 8.12, 13.6], [-0.0, 7.22, 14.88], [-6.38, 6.32, 14.88], [1.28, 9.03, 16.16], [-0.0, 8.12, 16.16], [0.0, 7.23, 17.41], [-6.38, 6.32, 17.45], [1.27, 9.04, 18.73], [-0.0, 8.16, 18.71], [0.03, 7.15, 19.86], [-6.42, 6.37, 20.05], [2.55, 7.03, 7.45], [3.83, 6.38, 7.23], [3.83, 5.41, 8.46], [2.55, 4.53, 8.47], [2.55, 3.61, 9.8], [3.83, 6.32, 9.78], [3.83, 5.42, 11.05], [2.55, 4.51, 11.05], [2.55, 7.22, 12.33], [3.83, 6.32, 12.33], [3.83, 5.42, 13.6], [2.55, 4.51, 13.6], [2.55, 3.61, 14.88], [3.83, 6.32, 14.88], [3.83, 5.42, 16.16], [2.55, 4.51, 16.16], [2.55, 3.6, 17.41], [3.83, 6.33, 17.43], [3.84, 5.42, 18.69], [2.56, 4.53, 18.67], [2.54, 3.56, 19.83], [3.86, 6.3, 19.92], [-5.11, 7.03, 7.45], [-3.83, 6.38, 7.23], [-3.83, 5.41, 8.46], [2.55, 8.14, 8.47], [2.55, 7.22, 9.8], [-3.83, 6.32, 9.78], [-3.83, 5.42, 11.05], [2.55, 8.12, 11.05], [-5.11, 7.22, 12.33], [-3.83, 6.32, 12.33], [-3.83, 5.42, 13.6], [2.55, 8.12, 13.6], [2.55, 7.22, 14.88], [-3.83, 6.32, 14.88], [-3.83, 5.42, 16.16], [2.55, 8.12, 16.16], [2.56, 7.23, 17.42], [-3.83, 6.32, 17.46], [-3.82, 5.42, 18.74], [2.56, 8.16, 18.75], [2.57, 7.1, 19.94], [-3.82, 6.35, 20.08], [-2.55, 3.42, 7.45], [-1.28, 2.76, 7.23], [-1.28, 1.8, 8.46], [5.11, 4.53, 8.47], [5.11, 3.61, 9.8], [-1.28, 2.71, 9.78], [-1.28, 1.81, 11.05], [5.11, 4.51, 11.05], [-2.55, 3.61, 12.33], [-1.28, 2.71, 12.33], [-1.28, 1.81, 13.6], [5.11, 4.51, 13.6], [5.11, 3.61, 14.88], [-1.28, 2.71, 14.88], [-1.28, 1.81, 16.16], [5.11, 4.51, 16.16], [5.11, 3.6, 17.39], [-1.28, 2.71, 17.42], [-1.27, 1.81, 18.69], [5.11, 4.53, 18.68], [5.07, 3.47, 19.72], [-1.24, 2.76, 19.87], [-1.03, 8.69, 33.09], [-5.62, 5.44, 32.26], [-0.26, 10.14, 30.47], [-4.86, 6.89, 29.59], [-1.02, 8.7, 27.73], [-5.62, 5.45, 26.86], [-0.28, 10.15, 24.8], [-4.83, 6.91, 24.27], [-0.75, 8.46, 22.0], [-5.24, 5.3, 21.77], [2.04, 3.64, 33.09], [5.1, 4.0, 32.26], [2.81, 5.09, 30.47], [-1.79, 1.84, 29.59], [2.04, 3.64, 27.73], [5.1, 4.0, 26.86], [2.76, 5.08, 24.95], [-1.89, 1.85, 24.36], [2.3, 3.42, 22.24], [5.69, 3.79, 22.0], [-2.56, 5.81, 33.09], [0.51, 6.16, 32.26], [-1.79, 7.26, 30.47], [1.27, 7.62, 29.59], [-2.56, 5.81, 27.73], [0.51, 6.17, 26.86], [-1.78, 7.27, 24.86], [1.27, 7.63, 24.24], [-2.26, 5.55, 21.99], [0.81, 5.92, 21.78], [0.5, 0.75, 33.09], [-4.09, 8.33, 32.26], [1.28, 2.2, 30.47], [4.33, 2.56, 29.59], [0.51, 0.76, 27.73], [-4.09, 8.34, 26.86], [1.25, 2.2, 24.91], [4.3, 2.56, 24.31], [1.0, 0.56, 22.13], [-3.72, 8.2, 21.8], [3.57, 6.53, 33.09], [-1.02, 3.27, 32.26], [-3.32, 4.37, 30.47], [-0.26, 4.73, 29.59], [3.57, 6.53, 27.73], [-1.02, 3.28, 26.86], [-3.33, 4.4, 24.89], [-0.29, 4.77, 24.28], [3.84, 6.36, 22.07], [-0.74, 3.0, 21.94]], "relaxed_positions_A": [[2.55, 3.42, 7.45], [3.83, 2.76, 7.23], [-3.83, 9.02, 8.46], [-5.11, 8.14, 8.47], [-5.11, 7.22, 9.8], [3.83, 2.71, 9.78], [3.83, 1.81, 11.05], [-5.11, 8.12, 11.05], [2.55, 3.61, 12.33], [3.83, 2.71, 12.33], [3.83, 1.81, 13.6], [-5.11, 8.12, 13.6], [-5.11, 7.22, 14.88], [3.83, 2.71, 14.88], [-3.83, 9.03, 16.16], [-5.11, 8.12, 16.16], [-5.11, 7.22, 17.43], [3.83, 2.7, 17.43], [-3.84, 9.0, 18.71], [-5.11, 8.13, 18.71], [-5.18, 7.24, 19.96], [3.82, 2.72, 20.02], [-2.55, 7.03, 7.45], [-1.28, 6.38, 7.23], [-1.28, 5.41, 8.46], [-2.55, 4.53, 8.47], [-2.55, 3.61, 9.8], [-1.28, 6.32, 9.78], [-1.28, 5.42, 11.05], [-2.55, 4.51, 11.05], [-2.55, 7.22, 12.33], [-1.28, 6.32, 12.33], [-1.28, 5.42, 13.6], [-2.55, 4.51, 13.6], [-2.55, 3.61, 14.88], [-1.28, 6.32, 14.88], [-1.28, 5.42, 16.16], [-2.55, 4.51, 16.16], [-2.55, 3.62, 17.45], [-1.27, 6.32, 17.44], [-1.26, 5.41, 18.74], [-2.55, 4.54, 18.77], [-2.55, 3.53, 20.01], [-1.24, 6.34, 20.03], [5.11, 3.42, 7.45], [-1.28, 9.99, 7.23], [-1.28, 9.02, 8.46], [-2.55, 8.14, 8.47], [-2.55, 7.22, 9.8], [-1.28, 9.93, 9.78], [-1.28, 9.03, 11.05], [-2.55, 8.12, 11.05], [5.11, 3.61, 12.33], [-1.28, 9.93, 12.33], [-1.28, 9.03, 13.6], [-2.55, 8.12, 13.6], [-2.55, 7.22, 14.88], [-1.28, 9.93, 14.88], [-1.28, 9.03, 16.16], [-2.55, 8.12, 16.16], [-2.55, 7.21, 17.43], [-1.28, 9.92, 17.42], [-1.28, 9.0, 18.71], [-2.55, 8.11, 18.72], [-2.49, 7.19, 20.0], [-1.31, 9.9, 19.98], [-0.0, 3.42, 7.45], [1.28, 2.76, 7.23], [1.28, 1.8, 8.46], [-0.0, 0.92, 8.47], [0.0, 10.83, 9.8], [1.28, 2.71, 9.78], [1.28, 1.81, 11.05], [0.0, 0.9, 11.05], [0.0, 3.61, 12.33], [1.28, 2.71, 12.33], [1.28, 1.81, 13.6], [0.0, 0.9, 13.6], [7.66, 3.61, 14.88], [1.28, 2.71, 14.88], [1.28, 1.81, 16.16], [0.0, 0.9, 16.16], [-7.66, 7.22, 17.43], [1.27, 2.7, 17.44], [1.27, 1.8, 18.75], [-0.01, 0.9, 18.72], [-0.1, 10.79, 19.94], [1.29, 2.73, 19.99], [-0.0, 7.03, 7.45], [1.28, 6.38, 7.23], [1.28, 5.41, 8.46], [-0.0, 4.53, 8.47], [0.0, 3.61, 9.8], [1.28, 6.32, 9.78], [1.28, 5.42, 11.05], [0.0, 4.51, 11.05], [0.0, 7.22, 12.33], [1.28, 6.32, 12.33], [1.28, 5.42, 13.6], [0.0, 4.51, 13.6], [0.0, 3.61, 14.88], [1.28, 6.32, 14.88], [1.28, 5.42, 16.16], [0.0, 4.51, 16.16], [-0.0, 3.61, 17.43], [1.28, 6.32, 17.41], [1.28, 5.4, 18.67], [0.01, 4.53, 18.7], [0.05, 3.6, 19.92], [1.28, 6.33, 19.84], [-0.0, 10.64, 7.45], [-6.38, 6.38, 7.23], [1.28, 9.02, 8.46], [-0.0, 8.14, 8.47], [0.0, 7.22, 9.8], [-6.38, 6.32, 9.78], [1.28, 9.03, 11.05], [0.0, 8.12, 11.05], [7.66, 3.61, 12.33], [-6.38, 6.32, 12.33], [1.28, 9.03, 13.6], [0.0, 8.12, 13.6], [0.0, 7.22, 14.88], [-6.38, 6.32, 14.88], [1.28, 9.03, 16.16], [0.0, 8.12, 16.16], [0.0, 7.22, 17.42], [-6.38, 6.32, 17.44], [1.27, 9.04, 18.72], [0.01, 8.15, 18.69], [0.06, 7.22, 19.91], [-6.43, 6.4, 20.0], [2.55, 7.03, 7.45], [3.83, 6.38, 7.23], [3.83, 5.41, 8.46], [2.55, 4.53, 8.47], [2.55, 3.61, 9.8], [3.83, 6.32, 9.78], [3.83, 5.42, 11.05], [2.55, 4.51, 11.05], [2.55, 7.22, 12.33], [3.83, 6.32, 12.33], [3.83, 5.42, 13.6], [2.55, 4.51, 13.6], [2.55, 3.61, 14.88], [3.83, 6.32, 14.88], [3.83, 5.42, 16.16], [2.55, 4.51, 16.16], [2.55, 3.6, 17.42], [3.83, 6.32, 17.43], [3.84, 5.39, 18.71], [2.56, 4.51, 18.69], [2.54, 3.57, 19.89], [3.87, 6.26, 19.93], [-5.11, 7.03, 7.45], [-3.83, 6.38, 7.23], [-3.83, 5.41, 8.46], [2.55, 8.14, 8.47], [2.55, 7.22, 9.8], [-3.83, 6.32, 9.78], [-3.83, 5.42, 11.05], [2.55, 8.12, 11.05], [-5.11, 7.22, 12.33], [-3.83, 6.32, 12.33], [-3.83, 5.42, 13.6], [2.55, 8.12, 13.6], [2.55, 7.22, 14.88], [-3.83, 6.32, 14.88], [-3.83, 5.42, 16.16], [2.55, 8.12, 16.16], [2.56, 7.22, 17.43], [-3.83, 6.32, 17.45], [-3.82, 5.43, 18.76], [2.57, 8.16, 18.75], [2.6, 7.07, 19.95], [-3.85, 6.36, 20.09], [-2.55, 3.42, 7.45], [-1.28, 2.76, 7.23], [-1.28, 1.8, 8.46], [5.11, 4.53, 8.47], [5.11, 3.61, 9.8], [-1.28, 2.71, 9.78], [-1.28, 1.81, 11.05], [5.11, 4.51, 11.05], [-2.55, 3.61, 12.33], [-1.28, 2.71, 12.33], [-1.28, 1.81, 13.6], [5.11, 4.51, 13.6], [5.11, 3.61, 14.88], [-1.28, 2.71, 14.88], [-1.28, 1.81, 16.16], [5.11, 4.51, 16.16], [5.11, 3.6, 17.39], [-1.28, 2.71, 17.43], [-1.26, 1.8, 18.71], [5.11, 4.5, 18.67], [5.09, 3.42, 19.69], [-1.26, 2.72, 19.92], [-1.02, 8.5, 33.07], [-5.61, 5.25, 32.24], [-0.25, 9.95, 30.45], [-4.85, 6.7, 29.57], [-1.02, 8.5, 27.72], [-5.61, 5.25, 26.84], [-0.21, 9.96, 24.86], [-4.78, 6.66, 24.19], [-1.04, 8.37, 22.04], [-5.56, 5.16, 21.56], [2.04, 3.45, 33.07], [5.11, 3.8, 32.24], [2.81, 4.9, 30.45], [-1.79, 1.64, 29.57], [2.05, 3.45, 27.72], [5.11, 3.81, 26.84], [2.74, 4.87, 24.96], [-1.95, 1.58, 24.31], [2.07, 3.39, 22.31], [5.36, 3.82, 21.85], [-2.55, 5.61, 33.07], [0.51, 5.97, 32.24], [-1.78, 7.06, 30.45], [1.28, 7.42, 29.57], [-2.55, 5.62, 27.72], [0.52, 5.98, 26.84], [-1.78, 7.13, 24.93], [1.3, 7.42, 24.19], [-2.51, 5.53, 22.01], [0.57, 5.77, 21.74], [0.51, 0.56, 33.07], [-4.08, 8.14, 32.24], [1.28, 2.01, 30.45], [4.34, 2.37, 29.57], [0.51, 0.56, 27.72], [-4.08, 8.14, 26.84], [1.27, 2.0, 24.87], [4.4, 2.41, 24.26], [0.85, 0.42, 22.15], [-3.9, 8.21, 21.7], [3.57, 6.33, 33.07], [-1.02, 3.08, 32.24], [-3.31, 4.17, 30.45], [-0.26, 4.53, 29.57], [3.58, 6.34, 27.72], [-1.02, 3.09, 26.84], [-3.31, 4.16, 24.95], [-0.31, 4.65, 24.26], [3.69, 6.41, 22.11], [-0.92, 2.98, 21.98]], "largest_force_eV_per_A": 0.101}, "run_times": ["structure search with the learned potential PET-MAD and D3 (248 atoms): 836 s on 16 vCPUs (AMD EPYC).", "r²SCAN+rVV10 potentials and edges of a bulk crystal in our DFT code (2 atoms): 5 s on 16 vCPUs (AMD EPYC).", "HSE06 band edges of a bulk crystal in our DFT code (2 atoms): 6 s on 16 vCPUs (AMD EPYC).", "r²SCAN+rVV10 relaxation of a slab in our DFT code, 4 runs (50 to 248 atoms): 31 to 2,961 s each on 16 vCPUs (AMD EPYC, Intel Xeon).", "r²SCAN+rVV10 single point of a slab in our DFT code, 3 runs (50 to 248 atoms): 55 to 523 s each on 16 vCPUs (AMD EPYC)."]}